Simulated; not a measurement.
{"series": "Wet etching by HF₂⁻, with 3 further water molecules: Si(OH)₂ in a ring of O and SiH₂", "what_changes": "the ring's size", "about": "These values are gathered from the members' own records, and the series may have further members that aren't given here. A pair of members is compared in the methods that have both. The methods disagree on it if two put it in opposite orders, each by more than any stated margin, and it's otherwise too close to tell if one is within that margin. Signs are counted likewise. A percentage is null where the mean size is within the margin. Agreement between methods doesn't show that they're right.", "quantities": [{"quantity": "the free-energy barrier at 25 °C, in kJ/mol, as the largest rise from the separate reactants, their complex or an intermediate", "methods_and_checks": ["Each cluster is a free molecule, whose name gives the bond that breaks after a dash, or as atoms 1 and 2 of its SMILES, and one step's rate isn't a film's etch rate. The functionals' values are def2-TZVPD single points by PySCF 2.15.1, in SMD water unless another continuum is named, on B3LYP-D4's structures, which a learned potential proposed, and with B3LYP-D4's vibrations. Any CCSD(T) is Psi4 1.11's DLPNO, with MP2's correction to the basis limit and ωB97M-V's solvation. The separate reactants are the cluster alone, and the etchant with its waters, each at 1 mol/L but for water, which is pure. Every method's barrier is along the path whose top is the lowest found by ωB97M-V, though it may start from a minimum beside that path, and every method's highest free energy is on that same path, which needn't be the lowest by the other methods. These calculations missed their check against measurements. ωB97M-V's barriers are 13 kJ/mol (17%) off on average for molecules in water, and order 49 of 53 clearly different pairs rightly, but its differences are about as far off as the measured ones are large. Against films' etch rates it's 27 kJ/mol (30%) off for Si, Ge and their compounds, and 44 (54%) too low for metals' oxides. It orders only 24 of 35 clear pairs of films rightly, and wrongly makes nitride faster than silica in dilute HF, and Ge slower than Si in H₂O₂."], "members": [{"member": "Si(OH)₂–O in the ring Si(OH)₂O(SiH₂O)", "note": "Associative.", "ωB97M-V": 28.7, "PBE0-D3(BJ)": 28.2, "r²SCAN-D4": 17.7, "LC-ωPBE-D3(BJ)": 36.5, "CCSD(T)": 38.8, "ωB97M-V in C-PCM": 25.3}, {"member": "Si(OH)₂–O in the ring Si(OH)₂O(SiH₂O)₂", "note": "Associative.", "ωB97M-V": 48.2, "PBE0-D3(BJ)": 53.9, "r²SCAN-D4": 41.4, "LC-ωPBE-D3(BJ)": 58.7, "ωB97M-V in C-PCM": 45.1}, {"member": "Si(OH)₂–O in the ring Si(OH)₂O(SiH₂O)₃", "note": "Associative.", "ωB97M-V": 48.3, "PBE0-D3(BJ)": 56.7, "r²SCAN-D4": 43.7, "LC-ωPBE-D3(BJ)": 59.6, "ωB97M-V in C-PCM": 47.9}, {"member": "Si(OH)₂–O in the ring Si(OH)₂O(SiH₂O)₄", "note": "Associative. Its record lists a doubt.", "ωB97M-V": 48.5, "PBE0-D3(BJ)": 51.9, "r²SCAN-D4": 40.7, "LC-ωPBE-D3(BJ)": 55.5, "ωB97M-V in C-PCM": 47.1}], "agreement": {"margin": 4.0, "all methods": {"on_each_member's_sign": {"agree": 4, "disagree": 0}, "on_each_pair's_order": {"agree": 3, "disagree": 0, "too_close_to_tell": 3}}, "PBE0-D3(BJ) against ωB97M-V": {"on_each_member's_sign": {"agree": 4, "disagree": 0}, "on_each_pair's_order": {"agree": 3, "disagree": 0, "too_close_to_tell": 3}, "mean_difference": 4.25, "mean_absolute_difference_as_percent_of_the_mean_size": 10.4, "mean_absolute_difference_in_changes_between_members_as_percent_of_their_mean_size": 48.7}, "r²SCAN-D4 against ωB97M-V": {"on_each_member's_sign": {"agree": 4, "disagree": 0}, "on_each_pair's_order": {"agree": 3, "disagree": 0, "too_close_to_tell": 3}, "mean_difference": -7.55, "mean_absolute_difference_as_percent_of_the_mean_size": 17.4, "mean_absolute_difference_in_changes_between_members_as_percent_of_their_mean_size": 33.9}, "LC-ωPBE-D3(BJ) against ωB97M-V": {"on_each_member's_sign": {"agree": 4, "disagree": 0}, "on_each_pair's_order": {"agree": 3, "disagree": 0, "too_close_to_tell": 3}, "mean_difference": 9.15, "mean_absolute_difference_as_percent_of_the_mean_size": 21.1, "mean_absolute_difference_in_changes_between_members_as_percent_of_their_mean_size": 26.2}, "ωB97M-V in C-PCM against ωB97M-V": {"on_each_member's_sign": {"agree": 4, "disagree": 0}, "on_each_pair's_order": {"agree": 3, "disagree": 0, "too_close_to_tell": 3}, "mean_difference": -2.07, "mean_absolute_difference_as_percent_of_the_mean_size": 4.8, "mean_absolute_difference_in_changes_between_members_as_percent_of_their_mean_size": 18.0}}}, {"quantity": "the path's highest free energy above the separate reactants at 25 °C, in kJ/mol", "methods_and_checks": ["Each cluster is a free molecule, whose name gives the bond that breaks after a dash, or as atoms 1 and 2 of its SMILES, and one step's rate isn't a film's etch rate. The functionals' values are def2-TZVPD single points by PySCF 2.15.1, in SMD water unless another continuum is named, on B3LYP-D4's structures, which a learned potential proposed, and with B3LYP-D4's vibrations. Any CCSD(T) is Psi4 1.11's DLPNO, with MP2's correction to the basis limit and ωB97M-V's solvation. The separate reactants are the cluster alone, and the etchant with its waters, each at 1 mol/L but for water, which is pure. Every method's barrier is along the path whose top is the lowest found by ωB97M-V, though it may start from a minimum beside that path, and every method's highest free energy is on that same path, which needn't be the lowest by the other methods. These calculations missed their check against measurements. ωB97M-V's barriers are 13 kJ/mol (17%) off on average for molecules in water, and order 49 of 53 clearly different pairs rightly, but its differences are about as far off as the measured ones are large. Against films' etch rates it's 27 kJ/mol (30%) off for Si, Ge and their compounds, and 44 (54%) too low for metals' oxides. It orders only 24 of 35 clear pairs of films rightly, and wrongly makes nitride faster than silica in dilute HF, and Ge slower than Si in H₂O₂."], "members": [{"member": "Si(OH)₂–O in the ring Si(OH)₂O(SiH₂O)", "ωB97M-V": 28.7, "PBE0-D3(BJ)": 28.2, "r²SCAN-D4": 17.7, "LC-ωPBE-D3(BJ)": 36.5, "CCSD(T)": 38.8, "ωB97M-V in C-PCM": 25.3}, {"member": "Si(OH)₂–O in the ring Si(OH)₂O(SiH₂O)₂", "ωB97M-V": 48.2, "PBE0-D3(BJ)": 53.9, "r²SCAN-D4": 41.4, "LC-ωPBE-D3(BJ)": 58.7, "ωB97M-V in C-PCM": 45.1}, {"member": "Si(OH)₂–O in the ring Si(OH)₂O(SiH₂O)₃", "ωB97M-V": 48.3, "PBE0-D3(BJ)": 56.7, "r²SCAN-D4": 43.7, "LC-ωPBE-D3(BJ)": 59.6, "ωB97M-V in C-PCM": 47.9}, {"member": "Si(OH)₂–O in the ring Si(OH)₂O(SiH₂O)₄", "ωB97M-V": 48.5, "PBE0-D3(BJ)": 51.9, "r²SCAN-D4": 40.7, "LC-ωPBE-D3(BJ)": 55.5, "ωB97M-V in C-PCM": 47.1}], "agreement": {"margin": 4.0, "all methods": {"on_each_member's_sign": {"agree": 4, "disagree": 0}, "on_each_pair's_order": {"agree": 3, "disagree": 0, "too_close_to_tell": 3}}, "PBE0-D3(BJ) against ωB97M-V": {"on_each_member's_sign": {"agree": 4, "disagree": 0}, "on_each_pair's_order": {"agree": 3, "disagree": 0, "too_close_to_tell": 3}, "mean_difference": 4.25, "mean_absolute_difference_as_percent_of_the_mean_size": 10.4, "mean_absolute_difference_in_changes_between_members_as_percent_of_their_mean_size": 48.7}, "r²SCAN-D4 against ωB97M-V": {"on_each_member's_sign": {"agree": 4, "disagree": 0}, "on_each_pair's_order": {"agree": 3, "disagree": 0, "too_close_to_tell": 3}, "mean_difference": -7.55, "mean_absolute_difference_as_percent_of_the_mean_size": 17.4, "mean_absolute_difference_in_changes_between_members_as_percent_of_their_mean_size": 33.9}, "LC-ωPBE-D3(BJ) against ωB97M-V": {"on_each_member's_sign": {"agree": 4, "disagree": 0}, "on_each_pair's_order": {"agree": 3, "disagree": 0, "too_close_to_tell": 3}, "mean_difference": 9.15, "mean_absolute_difference_as_percent_of_the_mean_size": 21.1, "mean_absolute_difference_in_changes_between_members_as_percent_of_their_mean_size": 26.2}, "ωB97M-V in C-PCM against ωB97M-V": {"on_each_member's_sign": {"agree": 4, "disagree": 0}, "on_each_pair's_order": {"agree": 3, "disagree": 0, "too_close_to_tell": 3}, "mean_difference": -2.07, "mean_absolute_difference_as_percent_of_the_mean_size": 4.8, "mean_absolute_difference_in_changes_between_members_as_percent_of_their_mean_size": 18.0}}}]}